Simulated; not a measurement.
{"series": "Wet etching by OH⁻, with 6 further water molecules: MO₂(OH)–OMO₂OH", "what_changes": "the element M", "about": "These values are gathered from the members' own records, and the series may have further members that aren't given here. A pair of members is compared in the methods that have both. The methods disagree on it if two put it in opposite orders, each by more than any stated margin, and it's otherwise too close to tell if one is within that margin. Signs are counted likewise. A percentage is null where the mean size is within the margin. Agreement between methods doesn't show that they're right.", "quantities": [{"quantity": "the free-energy barrier at 25 °C, in kJ/mol, as the largest rise from the separate reactants, their complex or an intermediate", "methods_and_checks": ["Each cluster is a free molecule, whose name gives the bond that breaks after a dash, or as atoms 1 and 2 of its SMILES, and one step's rate isn't a film's etch rate. The functionals' values are def2-TZVPD single points by PySCF 2.15.1, in SMD water unless another continuum is named, on B3LYP-D4's structures, which a learned potential proposed, and with B3LYP-D4's vibrations. Any CCSD(T) is Psi4 1.11's DLPNO, with MP2's correction to the basis limit and ωB97M-V's solvation. The separate reactants are the cluster alone, and the etchant with its waters, each at 1 mol/L but for water, which is pure. Every method's barrier is along the path whose top is the lowest found by ωB97M-V, though it may start from a minimum beside that path, and every method's highest free energy is on that same path, which needn't be the lowest by the other methods. These calculations missed their check against measurements. ωB97M-V's barriers are 13 kJ/mol (17%) off on average for molecules in water, and order 49 of 53 clearly different pairs rightly, but its differences are about as far off as the measured ones are large. Against films' etch rates it's 27 kJ/mol (30%) off for Si, Ge and their compounds, and 44 (54%) too low for metals' oxides. It orders only 24 of 35 clear pairs of films rightly, and wrongly makes nitride faster than silica in dilute HF, and Ge slower than Si in H₂O₂.", "A metal starts with at most four neighbours here, fewer than it has in many solids, and so may react far more easily than its film. Its levels include its uptake of water, which is taken to be fast, so they aren't like for like with a nonmetal's. It can take up only the case's own few waters, which it shares with any second metal, so it may still have too few.", "Water's own path also runs in such a bath, so a barrier above water's doesn't mean that this etchant slows the step."], "members": [{"member": "MoO₂(OH)–OMoO₂OH", "note": "Hydrolysis.", "ωB97M-V": 41.3, "PBE0-D3(BJ)": 21.9, "r²SCAN-D4": 27.7, "LC-ωPBE-D3(BJ)": 36.3, "ωB97M-V in C-PCM": 52.2}, {"member": "WO₂(OH)–OWO₂OH", "note": "Hydrolysis.", "ωB97M-V": 36.6, "PBE0-D3(BJ)": 44.3, "r²SCAN-D4": 38.0, "LC-ωPBE-D3(BJ)": 39.0, "ωB97M-V in C-PCM": 35.6}], "agreement": {"margin": 4.0, "all methods": {"on_each_member's_sign": {"agree": 2, "disagree": 0}, "on_each_pair's_order": {"agree": 0, "disagree": 1}}, "PBE0-D3(BJ) against ωB97M-V": {"on_each_member's_sign": {"agree": 2, "disagree": 0}, "on_each_pair's_order": {"agree": 0, "disagree": 1}, "mean_difference": -5.85, "mean_absolute_difference_as_percent_of_the_mean_size": 34.8, "mean_absolute_difference_in_changes_between_members_as_percent_of_their_mean_size": 576.6}, "r²SCAN-D4 against ωB97M-V": {"on_each_member's_sign": {"agree": 2, "disagree": 0}, "on_each_pair's_order": {"agree": 0, "disagree": 1}, "mean_difference": -6.1, "mean_absolute_difference_as_percent_of_the_mean_size": 19.3, "mean_absolute_difference_in_changes_between_members_as_percent_of_their_mean_size": 319.1}, "LC-ωPBE-D3(BJ) against ωB97M-V": {"on_each_member's_sign": {"agree": 2, "disagree": 0}, "on_each_pair's_order": {"agree": 0, "disagree": 0, "too_close_to_tell": 1}, "mean_difference": -1.3, "mean_absolute_difference_as_percent_of_the_mean_size": 9.5, "mean_absolute_difference_in_changes_between_members_as_percent_of_their_mean_size": 157.4}, "ωB97M-V in C-PCM against ωB97M-V": {"on_each_member's_sign": {"agree": 2, "disagree": 0}, "on_each_pair's_order": {"agree": 1, "disagree": 0}, "mean_difference": 4.95, "mean_absolute_difference_as_percent_of_the_mean_size": 15.3, "mean_absolute_difference_in_changes_between_members_as_percent_of_their_mean_size": 253.2}}}, {"quantity": "the path's highest free energy above the separate reactants at 25 °C, in kJ/mol", "methods_and_checks": ["Each cluster is a free molecule, whose name gives the bond that breaks after a dash, or as atoms 1 and 2 of its SMILES, and one step's rate isn't a film's etch rate. The functionals' values are def2-TZVPD single points by PySCF 2.15.1, in SMD water unless another continuum is named, on B3LYP-D4's structures, which a learned potential proposed, and with B3LYP-D4's vibrations. Any CCSD(T) is Psi4 1.11's DLPNO, with MP2's correction to the basis limit and ωB97M-V's solvation. The separate reactants are the cluster alone, and the etchant with its waters, each at 1 mol/L but for water, which is pure. Every method's barrier is along the path whose top is the lowest found by ωB97M-V, though it may start from a minimum beside that path, and every method's highest free energy is on that same path, which needn't be the lowest by the other methods. These calculations missed their check against measurements. ωB97M-V's barriers are 13 kJ/mol (17%) off on average for molecules in water, and order 49 of 53 clearly different pairs rightly, but its differences are about as far off as the measured ones are large. Against films' etch rates it's 27 kJ/mol (30%) off for Si, Ge and their compounds, and 44 (54%) too low for metals' oxides. It orders only 24 of 35 clear pairs of films rightly, and wrongly makes nitride faster than silica in dilute HF, and Ge slower than Si in H₂O₂.", "A metal starts with at most four neighbours here, fewer than it has in many solids, and so may react far more easily than its film. Its levels include its uptake of water, which is taken to be fast, so they aren't like for like with a nonmetal's. It can take up only the case's own few waters, which it shares with any second metal, so it may still have too few.", "Water's own path also runs in such a bath, so a barrier above water's doesn't mean that this etchant slows the step."], "members": [{"member": "MoO₂(OH)–OMoO₂OH", "ωB97M-V": -51.8, "PBE0-D3(BJ)": -69.3, "r²SCAN-D4": -76.0, "LC-ωPBE-D3(BJ)": -50.9, "ωB97M-V in C-PCM": -77.1}, {"member": "WO₂(OH)–OWO₂OH", "ωB97M-V": -83.4, "PBE0-D3(BJ)": -74.4, "r²SCAN-D4": -88.9, "LC-ωPBE-D3(BJ)": -80.7, "ωB97M-V in C-PCM": -132.0}], "agreement": {"margin": 4.0, "all methods": {"on_each_member's_sign": {"agree": 2, "disagree": 0}, "on_each_pair's_order": {"agree": 1, "disagree": 0}}, "PBE0-D3(BJ) against ωB97M-V": {"on_each_member's_sign": {"agree": 2, "disagree": 0}, "on_each_pair's_order": {"agree": 1, "disagree": 0}, "mean_difference": -4.25, "mean_absolute_difference_as_percent_of_the_mean_size": 19.6, "mean_absolute_difference_in_changes_between_members_as_percent_of_their_mean_size": 83.9}, "r²SCAN-D4 against ωB97M-V": {"on_each_member's_sign": {"agree": 2, "disagree": 0}, "on_each_pair's_order": {"agree": 1, "disagree": 0}, "mean_difference": -14.9, "mean_absolute_difference_as_percent_of_the_mean_size": 22.0, "mean_absolute_difference_in_changes_between_members_as_percent_of_their_mean_size": 59.2}, "LC-ωPBE-D3(BJ) against ωB97M-V": {"on_each_member's_sign": {"agree": 2, "disagree": 0}, "on_each_pair's_order": {"agree": 1, "disagree": 0}, "mean_difference": 1.8, "mean_absolute_difference_as_percent_of_the_mean_size": 2.7, "mean_absolute_difference_in_changes_between_members_as_percent_of_their_mean_size": 5.7}, "ωB97M-V in C-PCM against ωB97M-V": {"on_each_member's_sign": {"agree": 2, "disagree": 0}, "on_each_pair's_order": {"agree": 1, "disagree": 0}, "mean_difference": -36.9, "mean_absolute_difference_as_percent_of_the_mean_size": 54.7, "mean_absolute_difference_in_changes_between_members_as_percent_of_their_mean_size": 73.7}}}]}